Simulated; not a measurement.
{"material": "F-43m BP(100) on Ia-3 In₂O₃(100)", "family": "junctions of semiconductors and insulators", "design": {"substrate": "In2O3", "film": "BP", "fit": 1}, "method": "One abrupt interface between two stoichiometric slabs in vacuum, at 0 K, with the film strained to the substrate. Indices are on the axes of each space group's standard setting. Each crystal was relaxed beforehand in r²SCAN+rVV10 in VASP. The learned potential PET-MAD ranked its faces and endings, and with D3 chose the arrangement, and but for magnetic metals and some other magnets set the film's thinning and inner displacements and each slab's far face, which DFT holds as they are. r²SCAN+rVV10 in our DFT code (PAW, 480 eV, dipole correction) relaxed up to 6 Å on each side of the interface, and the same atoms of each slab alone, for up to three pairs of endings. The values are those of the pair with the highest work of separation less the cost of its two cuts, which is the potential's less what the bare slabs gain in DFT. That pair's bare substrate is then looked up in a table, made once beforehand, of the slabs that this library's calculations relaxed for the same cut of that face. The lowest in the same cell and on the same k-mesh is taken, unless one on another mesh, or in a smaller cell that tiles this one, is clearly lower. Any with more paired anions is passed over. The table's slab is run as it stands, in this cell and on this k-mesh, and here it's 0.41 J/m² lower than the search's own. So the work of separation, the substrate's bare levels and the dipole are that slab's. The bare film is the search's own, and may not be its lowest. The field that carries the joined cell's band edges to the interface is still fitted with the search's own slab. Band edges are those of the unstrained bulk crystals in HSE06, plus any spin–orbit shift, lined up by the atoms' potentials in each slab's middle, and followed to the interface along any field there. The spin–orbit shifts of In₂O₃ are from r²SCAN in VASP.", "check_against_measurements": {"summary": "The valence offsets were compared with published measurements on 103 pairs, whatever face was measured, and the conduction offsets on 40, many of them derived from measured gaps. They were 0.91 and 0.93 eV off (root mean square). Half of the valence offsets were within 0.38 eV, but 19 missed by over 1 eV, and the worst by 3.9 eV. Sorted afterwards, those with a face that is said to be made neutral by a partly filled plane, or with a warning of a field, did no better than predicting no change, and those with a gap of over 6 eV were about 1.2 eV off. The work and the dipole are unchecked. About a fifth of the library was added after this comparison: most of its magnets, ordered alloys and semimetals, every crystal of over 24 atoms, and those with Pr, Nd or a noble gas.", "properties": {"valence offset": {"bar": "missed, with a mean error in a change of 0.92 eV, against a bar of 0.35 and 1.76 for predicting no change", "least_change_taken_as_resolved": "0.95 eV"}, "conduction offset": {"bar": "missed, with a mean error in a change of 0.70 eV, against a bar of 0.35 and 1.42 for predicting no change", "least_change_taken_as_resolved": "0.95 eV"}}}, "known_limit": "Our DFT code often warns that a k-mesh, which is shifted off Γ, lacks the crystal's symmetry. For 107 bulk crystals with that warning, the HSE06 gaps were within 0.1 eV of VASP's. Its effect on the slabs is untested.", "warnings": ["Only those faces of In₂O₃ that have small cells were tried, so it may have one of lower energy.", "Nothing tests how far the two crystals would react in time, or whether this interface could be grown. Other faces, endings or oxygen contents can give very different values."], "caution": "Some of these results are doubtful; see the notes after them.", "substrate": {"formula": "In2O3", "space_group": "Ia-3", "lattice_lengths_A": [10.15, 10.15, 10.15], "face": "(100)", "cells_in_the_ending": 1, "outer_planes_before_relaxing": "O, In₂ at 1.2 Å, In₂ at 1.5 Å, O₇ at 2.4 Å (the cut goes through a plane of O₈, and leaves it partly filled, with O)", "on_the_relaxed_bare_face": "each element's outermost atom lies at a depth of 0.0 Å for O and 1.2 Å for In", "hse06_gap_eV": 2.6, "r2scan_rvv10_gap_without_spin_orbit_coupling_eV": 1.61, "spin_orbit_coupling_included": true, "bare_ionisation_energy_eV": 8.24, "bare_electron_affinity_eV": 5.64}, "film": {"formula": "BP", "space_group": "F-43m", "lattice_lengths_A": [4.527, 4.527, 4.527], "face": "(100)", "cells_in_the_ending": 2, "outer_planes_before_relaxing": "B, P₂ at 1.1 Å, B₂ at 2.3 Å", "on_the_relaxed_bare_face": "each element's outermost atom lies at a depth of 0.0 Å for B and 0.2 Å for P", "note": "The lattice lengths are the unstrained crystal's, and the bare levels the strained film's.", "hse06_gap_eV": 1.95, "r2scan_rvv10_gap_without_spin_orbit_coupling_eV": 1.38, "spin_orbit_coupling_included": false, "bare_ionisation_energy_eV": null, "bare_electron_affinity_eV": null}, "fit": "10 cells of BP(100) on 1 of In₂O₃(100), with [012] along [001], in 103.0 Å² and 360 atoms; the film is strained by +0.3% and +0.3% in the plane and −0.1% along its normal", "values": {"valence_offset_eV": 2.75, "conduction_offset_eV": 2.09, "work_of_separation_J_per_m2": null, "shortest_distance_across_A": 1.28, "interface_dipole_eV": null, "alignment": "a broken gap (type III), with the lower conduction edge in In₂O₃ and the higher valence edge in BP"}, "standard_errors": {"valence_offset_eV": 0.29, "conduction_offset_eV": 0.29, "work_of_separation_J_per_m2": null, "shortest_distance_across_A": 0.1, "interface_dipole_eV": null}, "definitions": {"valence_offset_eV": "The film's valence edge less the substrate's.", "conduction_offset_eV": "The film's conduction edge less the substrate's.", "work_of_separation_J_per_m2": "The energy to part the interface into two relaxed slabs, with the film still strained.", "shortest_distance_across_A": "The shortest distance between an atom of the substrate and one of the film.", "interface_dipole_eV": "How far joining raises the film's levels against the substrate's, from where a common vacuum level puts them.", "standard_errors": "Rough allowances for tied endings or joined cells, a field in a slab, charge in r²SCAN's bands or a semimetal's gap on the k-mesh. They aren't statistical, and leave out the method's own error."}, "search": ["In₂O₃ ends, before relaxing and in one cell of its face, in O, In₂ at 1.2 Å, In₂ at 1.5 Å, O₇ at 2.4 Å (the cut goes through a plane of O₈, and leaves it partly filled, with O)", "BP(100) is made neutral by a partly filled outer plane, and ends, before relaxing and in 2 cells of its face, in B, P₂ at 1.1 Å, B₂ at 2.3 Å"], "other_endings": null, "bonding": "shortest distance across 1.28 Å (B–O, the film's atom first); contacts within 1.17 times their covalent radii and 0.7 Å of both atoms' shortest: B–O 2.9 per nm² at 1.28–1.33 Å, P–O 1.0 per nm² at 1.59 Å, B–In 2.9 per nm² at 2.14–2.31 Å, P–In 1.9 per nm² at 2.57–2.65 Å", "structure": {"cell_A": [[10.15, 0.0, 0.0], [0.0, 10.15, 0.0], [0.0, 0.0, 57.6]], "symbols": "O In In In In O O O O O O O O O O O In In In In In In In In O O O O O O O O O O O O In In In In In In In In O O O O O O O O O O O O In In In In In In In In O O O O O O O O O O O O In In In In In In In In O O O O O O O O O O O O In In In In In In In In O O O O O O O O O O O O In In In In In In In In O O O O O O O O O O O O In In In In In In In In O O O O O O O O O O O In In In In O B P P B B P P B B P P B B P P B B P P B B P P B B P P B B P P B B P P B B P P B B P P B B P P B B P P B B P P B B P P B B P P B B P P B B P P B B P P B B P P B B P P B B P P B B P P B B P P B B P P B B P P B B P P B B P P B B P P B B P P B B P P B B P P B B P P B B P P B B P P B B P P B B P P B B P P B B P P B B P P B B P P B B P P B B P P B B P P B B P P B B P P B B P P B B P P B B P P B B P P B", "substrate_atoms": 160, "positions_from_the_learned_potential_A": [[9.06, 6.18, 6.78], [4.91, 7.55, 8.31], [9.81, 7.58, 7.99], [2.46, 0.05, 8.53], [8.01, 5.12, 8.2], [1.59, 8.31, 8.44], [9.25, 3.57, 9.0], [6.76, 7.0, 8.55], [3.76, 1.6, 8.89], [3.71, 6.11, 9.09], [8.89, 9.05, 9.08], [6.85, 0.97, 9.08], [6.5, 4.15, 9.27], [1.1, 1.17, 9.53], [9.12, 6.37, 9.66], [4.01, 9.01, 9.39], [7.69, 7.78, 10.39], [7.72, 2.53, 10.11], [2.57, 2.4, 10.46], [2.56, 7.49, 10.34], [5.23, 0.53, 10.23], [10.04, 4.73, 10.54], [10.08, 9.92, 10.51], [5.19, 5.23, 10.42], [9.01, 1.28, 11.4], [3.97, 3.8, 11.33], [6.16, 8.99, 11.31], [1.17, 6.22, 11.35], [3.58, 1.02, 11.71], [1.59, 8.98, 11.59], [6.66, 6.25, 11.64], [8.54, 3.94, 11.77], [3.91, 6.59, 11.79], [6.3, 1.67, 11.77], [8.94, 8.68, 11.92], [1.24, 3.5, 11.7], [2.58, 5.07, 12.58], [7.54, 0.09, 12.57], [9.78, 2.54, 12.92], [0.34, 7.61, 12.91], [5.43, 7.64, 12.88], [4.77, 2.49, 12.93], [7.59, 5.09, 13.24], [2.55, 10.12, 13.23], [6.28, 3.51, 14.01], [3.87, 8.58, 14.01], [1.2, 1.57, 14.01], [8.95, 6.64, 14.01], [6.64, 9.04, 14.1], [8.58, 1.11, 14.1], [3.51, 3.96, 14.1], [1.57, 6.19, 14.1], [1.11, 8.95, 14.46], [6.19, 6.28, 14.46], [3.96, 1.2, 14.46], [9.04, 3.87, 14.46], [2.54, 2.54, 15.43], [2.54, 7.61, 15.43], [7.61, 7.61, 15.43], [7.61, 2.54, 15.43], [0.0, 5.42, 15.43], [5.08, 9.81, 15.43], [5.08, 4.73, 15.43], [0.0, 0.34, 15.43], [3.96, 6.28, 16.4], [9.04, 8.95, 16.4], [1.11, 3.87, 16.4], [6.19, 1.2, 16.4], [8.58, 6.19, 16.77], [6.64, 3.96, 16.77], [1.57, 1.11, 16.77], [3.51, 9.04, 16.77], [8.95, 1.57, 16.86], [1.2, 6.64, 16.86], [3.87, 3.51, 16.86], [6.28, 8.58, 16.86], [7.61, 0.0, 17.63], [2.54, 5.08, 17.63], [4.73, 7.61, 17.97], [5.42, 2.54, 17.97], [0.34, 2.54, 17.97], [9.81, 7.61, 17.97], [2.54, 0.0, 18.31], [7.61, 5.08, 18.31], [1.2, 8.58, 19.08], [8.95, 3.51, 19.08], [6.28, 6.64, 19.08], [3.87, 1.57, 19.08], [1.57, 3.96, 19.17], [3.51, 6.19, 19.17], [8.58, 9.04, 19.17], [6.64, 1.11, 19.17], [6.19, 3.87, 19.54], [1.11, 1.2, 19.54], [9.04, 6.28, 19.54], [3.96, 8.95, 19.54], [7.61, 7.61, 20.51], [7.61, 2.54, 20.51], [2.54, 2.54, 20.51], [2.54, 7.61, 20.51], [5.08, 0.34, 20.51], [0.0, 4.73, 20.51], [0.0, 9.81, 20.51], [5.08, 5.42, 20.51], [9.04, 1.2, 21.48], [3.96, 3.87, 21.48], [6.19, 8.95, 21.48], [1.11, 6.28, 21.48], [3.51, 1.11, 21.84], [1.57, 9.04, 21.84], [6.64, 6.19, 21.84], [8.58, 3.96, 21.84], [3.87, 6.64, 21.93], [6.28, 1.57, 21.93], [8.95, 8.58, 21.93], [1.2, 3.51, 21.93], [2.55, 5.08, 22.69], [7.58, 0.0, 22.66], [9.82, 2.54, 23.0], [0.36, 7.64, 23.03], [5.43, 7.63, 23.01], [4.72, 2.54, 22.99], [7.62, 5.1, 23.37], [2.58, 10.14, 23.35], [6.26, 3.56, 24.0], [3.91, 8.63, 24.01], [1.2, 1.53, 24.24], [8.95, 6.67, 24.32], [6.6, 9.11, 24.34], [8.57, 1.13, 24.15], [3.44, 3.9, 24.21], [1.58, 6.27, 24.28], [1.17, 8.92, 24.63], [6.21, 6.37, 24.69], [4.01, 1.2, 24.58], [9.06, 3.9, 24.61], [2.57, 2.43, 25.55], [2.79, 7.71, 25.55], [7.57, 7.73, 25.58], [7.54, 2.49, 25.43], [0.09, 5.42, 25.46], [5.06, 9.9, 25.68], [5.05, 4.72, 25.49], [10.09, 0.25, 25.43], [3.56, 5.95, 26.32], [8.93, 8.98, 26.45], [1.07, 3.89, 26.54], [6.45, 1.04, 26.68], [6.66, 4.01, 26.63], [1.76, 0.96, 27.32], [3.71, 8.98, 26.85], [9.2, 1.62, 26.74], [9.86, 6.34, 27.57], [3.98, 3.14, 26.9], [6.57, 8.56, 27.74], [8.13, 0.08, 27.91], [2.66, 4.68, 27.69], [5.74, 2.61, 28.04], [9.53, 3.4, 27.82], [0.8, 4.05, 29.38], [4.88, 1.77, 50.82], [0.45, 0.3, 50.54], [3.22, 1.22, 50.54], [9.96, 1.77, 49.35], [2.86, 2.79, 49.35], [1.33, 2.28, 48.2], [2.35, 9.39, 48.2], [4.88, 1.78, 47.08], [1.84, 0.76, 47.08], [0.32, 0.25, 45.95], [3.36, 1.27, 45.95], [9.96, 1.77, 44.82], [2.85, 2.79, 44.82], [1.33, 2.28, 43.69], [2.35, 9.39, 43.69], [0.82, 3.8, 42.56], [1.84, 0.76, 42.56], [0.32, 0.25, 41.43], [3.36, 1.27, 41.43], [3.87, 9.89, 40.3], [2.85, 2.79, 40.3], [1.33, 2.28, 39.17], [2.35, 9.39, 39.17], [4.88, 1.77, 38.04], [1.84, 0.76, 38.04], [0.32, 0.25, 36.91], [3.36, 1.27, 36.91], [9.96, 1.77, 35.78], [2.85, 2.79, 35.78], [1.33, 2.27, 34.63], [2.34, 9.39, 34.64], [4.9, 1.77, 33.55], [1.83, 0.74, 33.46], [0.25, 0.21, 32.35], [3.43, 1.24, 32.38], [3.92, 9.9, 31.16], [0.74, 8.88, 31.13], [1.48, 1.86, 30.2], [2.23, 9.71, 30.08], [1.85, 0.82, 28.58], [0.82, 3.8, 50.82], [6.54, 2.33, 50.54], [9.32, 3.25, 50.54], [5.9, 3.8, 49.35], [8.95, 4.82, 49.35], [7.42, 4.31, 48.2], [8.44, 1.27, 48.2], [0.82, 3.81, 47.08], [7.93, 2.79, 47.08], [6.41, 2.28, 45.95], [9.45, 3.3, 45.95], [5.9, 3.8, 44.82], [8.94, 4.82, 44.82], [7.42, 4.31, 43.69], [8.44, 1.27, 43.69], [6.91, 5.83, 42.56], [7.93, 2.79, 42.56], [6.41, 2.28, 41.43], [9.45, 3.3, 41.43], [9.96, 1.77, 40.3], [8.94, 4.82, 40.3], [7.42, 4.31, 39.17], [8.44, 1.27, 39.17], [0.82, 3.8, 38.04], [7.93, 2.79, 38.04], [6.41, 2.28, 36.91], [9.45, 3.3, 36.91], [5.9, 3.8, 35.78], [8.94, 4.82, 35.78], [7.43, 4.3, 34.65], [8.44, 1.26, 34.64], [0.82, 3.8, 33.51], [7.94, 2.76, 33.49], [6.39, 2.25, 32.38], [9.46, 3.28, 32.35], [9.92, 1.72, 31.19], [6.87, 0.73, 31.18], [7.33, 4.56, 30.31], [8.28, 1.52, 30.07], [7.74, 3.15, 29.15], [2.85, 7.86, 50.82], [8.57, 6.39, 50.54], [1.19, 7.31, 50.54], [7.93, 7.86, 49.35], [0.83, 8.88, 49.35], [9.45, 8.37, 48.2], [0.32, 5.33, 48.2], [2.85, 7.87, 47.08], [9.96, 6.85, 47.08], [8.44, 6.34, 45.95], [1.33, 7.36, 45.95], [7.93, 7.86, 44.82], [0.82, 8.88, 44.82], [9.45, 8.37, 43.69], [0.32, 5.33, 43.69], [8.94, 9.89, 42.56], [9.96, 6.85, 42.56], [8.44, 6.34, 41.43], [1.33, 7.36, 41.43], [1.84, 5.83, 40.3], [0.82, 8.88, 40.3], [9.45, 8.37, 39.17], [0.32, 5.33, 39.17], [2.85, 7.86, 38.04], [9.96, 6.85, 38.04], [8.44, 6.34, 36.91], [1.33, 7.36, 36.91], [7.93, 7.86, 35.78], [0.82, 8.88, 35.78], [9.45, 8.38, 34.66], [0.32, 5.33, 34.64], [2.86, 7.88, 33.5], [9.99, 6.88, 33.54], [8.47, 6.38, 32.45], [1.33, 7.41, 32.36], [1.86, 5.87, 31.28], [8.96, 4.89, 31.33], [9.41, 8.31, 29.9], [0.34, 5.34, 30.17], [9.92, 6.68, 28.84], [8.94, 9.89, 50.82], [4.51, 8.42, 50.54], [7.28, 9.34, 50.54], [3.87, 9.89, 49.35], [6.92, 0.76, 49.35], [5.39, 0.25, 48.2], [6.41, 7.36, 48.2], [8.94, 9.9, 47.08], [5.9, 8.88, 47.08], [4.38, 8.37, 45.95], [7.42, 9.39, 45.95], [3.87, 9.89, 44.82], [6.91, 0.76, 44.82], [5.39, 0.25, 43.69], [6.41, 7.36, 43.69], [4.88, 1.77, 42.56], [5.9, 8.88, 42.56], [4.38, 8.37, 41.43], [7.42, 9.39, 41.43], [7.93, 7.86, 40.3], [6.91, 0.76, 40.3], [5.39, 0.25, 39.17], [6.41, 7.36, 39.17], [8.94, 9.89, 38.04], [5.9, 8.88, 38.04], [4.38, 8.37, 36.91], [7.42, 9.39, 36.91], [3.87, 9.89, 35.78], [6.91, 0.76, 35.78], [5.4, 0.25, 34.66], [6.41, 7.38, 34.65], [8.92, 9.87, 33.51], [5.91, 8.91, 33.5], [4.39, 8.4, 32.38], [7.44, 9.38, 32.32], [7.97, 7.81, 31.21], [4.9, 6.83, 31.38], [5.45, 0.04, 29.95], [6.46, 7.01, 30.22], [6.12, 8.51, 28.96], [6.91, 5.83, 50.82], [2.48, 4.36, 50.54], [5.25, 5.28, 50.54], [1.84, 5.83, 49.35], [4.89, 6.85, 49.35], [3.36, 6.34, 48.2], [4.38, 3.3, 48.2], [6.91, 5.84, 47.08], [3.87, 4.82, 47.08], [2.35, 4.31, 45.95], [5.39, 5.33, 45.95], [1.84, 5.83, 44.82], [4.88, 6.85, 44.82], [3.36, 6.34, 43.69], [4.38, 3.3, 43.69], [2.85, 7.86, 42.56], [3.87, 4.82, 42.56], [2.35, 4.31, 41.43], [5.39, 5.33, 41.43], [5.9, 3.8, 40.3], [4.88, 6.85, 40.3], [3.36, 6.34, 39.17], [4.38, 3.3, 39.17], [6.91, 5.83, 38.04], [3.87, 4.82, 38.04], [2.35, 4.31, 36.91], [5.39, 5.33, 36.91], [1.84, 5.83, 35.78], [4.88, 6.85, 35.78], [3.34, 6.35, 34.65], [4.37, 3.29, 34.66], [6.93, 5.85, 33.56], [3.83, 4.8, 33.56], [2.33, 4.29, 32.38], [5.36, 5.34, 32.52], [5.88, 3.87, 31.4], [2.9, 2.73, 31.27], [3.37, 6.65, 30.2], [4.41, 3.42, 30.21], [3.6, 4.96, 29.58]], "relaxed_positions_A": [[9.06, 6.18, 6.78], [4.91, 7.55, 8.31], [9.81, 7.58, 7.99], [2.46, 0.05, 8.53], [8.01, 5.12, 8.2], [1.59, 8.31, 8.44], [9.25, 3.57, 9.0], [6.76, 7.0, 8.55], [3.76, 1.6, 8.89], [3.71, 6.11, 9.09], [8.89, 9.05, 9.08], [6.85, 0.97, 9.08], [6.5, 4.15, 9.27], [1.1, 1.17, 9.53], [9.12, 6.37, 9.66], [4.01, 9.01, 9.39], [7.69, 7.78, 10.39], [7.72, 2.53, 10.11], [2.57, 2.4, 10.46], [2.56, 7.49, 10.34], [5.23, 0.53, 10.23], [10.04, 4.73, 10.54], [10.08, 9.92, 10.51], [5.19, 5.23, 10.42], [9.01, 1.28, 11.4], [3.97, 3.8, 11.33], [6.16, 8.99, 11.31], [1.17, 6.22, 11.35], [3.58, 1.02, 11.71], [1.59, 8.98, 11.59], [6.66, 6.25, 11.64], [8.54, 3.94, 11.77], [3.91, 6.59, 11.79], [6.3, 1.67, 11.77], [8.94, 8.68, 11.92], [1.24, 3.5, 11.7], [2.58, 5.07, 12.58], [7.54, 0.09, 12.57], [9.78, 2.54, 12.92], [0.34, 7.61, 12.91], [5.43, 7.64, 12.88], [4.77, 2.49, 12.93], [7.59, 5.09, 13.24], [2.55, 10.12, 13.23], [6.28, 3.51, 14.01], [3.87, 8.58, 14.01], [1.2, 1.57, 14.01], [8.95, 6.64, 14.01], [6.64, 9.04, 14.1], [8.58, 1.11, 14.1], [3.51, 3.96, 14.1], [1.57, 6.19, 14.1], [1.11, 8.95, 14.46], [6.19, 6.28, 14.46], [3.96, 1.2, 14.46], [9.04, 3.87, 14.46], [2.54, 2.54, 15.43], [2.54, 7.61, 15.43], [7.61, 7.61, 15.43], [7.61, 2.54, 15.43], [0.0, 5.42, 15.43], [5.08, 9.81, 15.43], [5.08, 4.73, 15.43], [0.0, 0.34, 15.43], [3.96, 6.28, 16.4], [9.04, 8.95, 16.4], [1.11, 3.87, 16.4], [6.19, 1.2, 16.4], [8.58, 6.19, 16.77], [6.64, 3.96, 16.77], [1.57, 1.11, 16.77], [3.51, 9.04, 16.77], [8.95, 1.57, 16.86], [1.2, 6.64, 16.86], [3.87, 3.51, 16.86], [6.28, 8.58, 16.86], [7.61, 0.0, 17.63], [2.54, 5.08, 17.63], [4.73, 7.61, 17.97], [5.42, 2.54, 17.97], [0.34, 2.54, 17.97], [9.81, 7.61, 17.97], [2.54, 0.0, 18.31], [7.61, 5.08, 18.31], [1.2, 8.58, 19.08], [8.95, 3.51, 19.08], [6.28, 6.64, 19.08], [3.87, 1.57, 19.08], [1.57, 3.96, 19.17], [3.51, 6.19, 19.17], [8.58, 9.04, 19.17], [6.64, 1.11, 19.17], [6.19, 3.87, 19.54], [1.11, 1.2, 19.54], [9.04, 6.28, 19.54], [3.96, 8.95, 19.54], [7.61, 7.61, 20.51], [7.61, 2.54, 20.51], [2.54, 2.54, 20.51], [2.54, 7.61, 20.51], [5.08, 0.34, 20.51], [0.0, 4.73, 20.51], [0.0, 9.81, 20.51], [5.08, 5.42, 20.51], [9.04, 1.2, 21.48], [3.96, 3.87, 21.48], [6.19, 8.95, 21.48], [1.11, 6.28, 21.48], [3.51, 1.11, 21.84], [1.57, 9.04, 21.84], [6.64, 6.19, 21.84], [8.58, 3.96, 21.84], [3.87, 6.64, 21.93], [6.28, 1.57, 21.93], [8.95, 8.58, 21.93], [1.2, 3.51, 21.93], [2.54, 5.08, 22.71], [7.58, 0.0, 22.69], [9.82, 2.54, 23.02], [0.35, 7.64, 23.06], [5.43, 7.63, 23.04], [4.72, 2.54, 23.01], [7.61, 5.1, 23.4], [2.58, 10.13, 23.36], [6.27, 3.55, 24.0], [3.9, 8.6, 24.02], [1.21, 1.52, 24.21], [8.94, 6.68, 24.32], [6.6, 9.1, 24.32], [8.57, 1.13, 24.15], [3.44, 3.89, 24.2], [1.56, 6.26, 24.27], [1.17, 8.92, 24.63], [6.2, 6.36, 24.69], [4.0, 1.19, 24.58], [9.06, 3.91, 24.6], [2.55, 2.43, 25.56], [2.78, 7.69, 25.57], [7.56, 7.73, 25.62], [7.55, 2.5, 25.47], [0.08, 5.43, 25.49], [5.07, 9.9, 25.7], [5.04, 4.71, 25.53], [10.12, 0.26, 25.46], [3.53, 5.93, 26.32], [8.93, 8.99, 26.44], [1.07, 3.88, 26.52], [6.45, 1.04, 26.64], [6.65, 4.02, 26.63], [1.75, 0.95, 27.22], [3.7, 8.97, 26.85], [9.2, 1.61, 26.74], [9.83, 6.36, 27.54], [3.97, 3.14, 26.9], [6.55, 8.53, 27.68], [8.13, 0.08, 27.93], [2.64, 4.65, 27.72], [5.73, 2.57, 28.07], [9.52, 3.4, 27.83], [0.75, 4.02, 29.37], [4.9, 1.8, 50.8], [0.46, 0.32, 50.53], [3.24, 1.25, 50.52], [9.97, 1.8, 49.33], [2.87, 2.82, 49.33], [1.35, 2.31, 48.19], [2.36, 9.42, 48.19], [4.9, 1.8, 47.06], [1.85, 0.79, 47.06], [0.33, 0.28, 45.94], [3.38, 1.29, 45.94], [9.97, 1.8, 44.81], [2.87, 2.81, 44.81], [1.35, 2.31, 43.67], [2.36, 9.41, 43.67], [0.84, 3.83, 42.54], [1.85, 0.78, 42.54], [0.33, 0.28, 41.41], [3.38, 1.29, 41.41], [3.88, 9.92, 40.28], [2.87, 2.81, 40.28], [1.35, 2.31, 39.15], [2.36, 9.41, 39.15], [4.9, 1.8, 38.02], [1.85, 0.78, 38.02], [0.33, 0.28, 36.89], [3.38, 1.29, 36.89], [9.97, 1.8, 35.76], [2.87, 2.81, 35.76], [1.35, 2.29, 34.61], [2.35, 9.41, 34.62], [4.91, 1.8, 33.53], [1.85, 0.76, 33.44], [0.26, 0.23, 32.33], [3.45, 1.26, 32.36], [3.94, 9.92, 31.14], [0.75, 8.89, 31.11], [1.52, 1.82, 30.19], [2.22, 9.8, 30.12], [1.85, 0.85, 28.5], [0.84, 3.83, 50.8], [6.55, 2.35, 50.53], [9.33, 3.28, 50.52], [5.91, 3.83, 49.33], [8.96, 4.85, 49.33], [7.44, 4.34, 48.19], [8.45, 1.3, 48.19], [0.84, 3.83, 47.06], [7.94, 2.82, 47.06], [6.42, 2.31, 45.94], [9.47, 3.32, 45.94], [5.91, 3.83, 44.81], [8.96, 4.84, 44.81], [7.44, 4.34, 43.67], [8.45, 1.29, 43.67], [6.93, 5.86, 42.54], [7.94, 2.81, 42.54], [6.42, 2.31, 41.41], [9.47, 3.32, 41.41], [9.97, 1.8, 40.28], [8.96, 4.84, 40.28], [7.44, 4.34, 39.15], [8.45, 1.29, 39.15], [0.84, 3.83, 38.02], [7.94, 2.81, 38.02], [6.42, 2.31, 36.89], [9.47, 3.32, 36.89], [5.91, 3.83, 35.76], [8.96, 4.84, 35.76], [7.44, 4.33, 34.63], [8.45, 1.28, 34.62], [0.83, 3.82, 33.49], [7.95, 2.79, 33.47], [6.4, 2.29, 32.37], [9.48, 3.31, 32.33], [9.93, 1.74, 31.16], [6.87, 0.76, 31.16], [7.35, 4.57, 30.29], [8.29, 1.53, 30.04], [7.71, 3.14, 29.11], [2.87, 7.89, 50.8], [8.58, 6.41, 50.53], [1.21, 7.34, 50.52], [7.94, 7.89, 49.33], [0.84, 8.91, 49.33], [9.47, 8.4, 48.19], [0.33, 5.36, 48.19], [2.87, 7.89, 47.06], [9.97, 6.88, 47.06], [8.45, 6.37, 45.94], [1.35, 7.38, 45.94], [7.94, 7.89, 44.81], [0.84, 8.9, 44.81], [9.47, 8.4, 43.67], [0.33, 5.35, 43.67], [8.96, 9.92, 42.54], [9.97, 6.87, 42.54], [8.45, 6.37, 41.41], [1.35, 7.38, 41.41], [1.85, 5.86, 40.28], [0.84, 8.9, 40.28], [9.47, 8.4, 39.15], [0.33, 5.35, 39.15], [2.87, 7.89, 38.02], [9.97, 6.87, 38.02], [8.45, 6.37, 36.89], [1.35, 7.38, 36.89], [7.94, 7.89, 35.76], [0.84, 8.9, 35.76], [9.47, 8.4, 34.64], [0.34, 5.35, 34.62], [2.87, 7.9, 33.48], [10.0, 6.9, 33.51], [8.48, 6.41, 32.43], [1.35, 7.41, 32.31], [1.88, 5.87, 31.22], [8.97, 4.92, 31.3], [9.41, 8.35, 29.85], [0.35, 5.34, 30.15], [9.92, 6.67, 28.83], [8.96, 9.92, 50.8], [4.52, 8.44, 50.53], [7.3, 9.37, 50.52], [3.88, 9.92, 49.33], [6.93, 0.79, 49.33], [5.41, 0.28, 48.19], [6.42, 7.39, 48.19], [8.96, 9.92, 47.06], [5.91, 8.91, 47.06], [4.39, 8.4, 45.94], [7.44, 9.41, 45.94], [3.88, 9.92, 44.81], [6.93, 0.78, 44.81], [5.41, 0.28, 43.67], [6.42, 7.38, 43.67], [4.9, 1.8, 42.54], [5.91, 8.9, 42.54], [4.39, 8.4, 41.41], [7.44, 9.41, 41.41], [7.94, 7.89, 40.28], [6.93, 0.78, 40.28], [5.41, 0.28, 39.15], [6.42, 7.38, 39.15], [8.96, 9.92, 38.02], [5.91, 8.9, 38.02], [4.39, 8.4, 36.89], [7.44, 9.41, 36.89], [3.88, 9.92, 35.76], [6.93, 0.78, 35.76], [5.42, 0.28, 34.64], [6.42, 7.4, 34.64], [8.93, 9.9, 33.49], [5.93, 8.93, 33.49], [4.41, 8.43, 32.37], [7.44, 9.4, 32.3], [7.98, 7.84, 31.18], [4.91, 6.87, 31.36], [5.46, 0.09, 29.89], [6.47, 7.04, 30.21], [6.11, 8.49, 28.92], [6.93, 5.86, 50.8], [2.49, 4.38, 50.53], [5.27, 5.31, 50.52], [1.85, 5.86, 49.33], [4.9, 6.88, 49.33], [3.38, 6.37, 48.19], [4.39, 3.33, 48.19], [6.93, 5.86, 47.06], [3.88, 4.85, 47.06], [2.36, 4.34, 45.94], [5.41, 5.35, 45.94], [1.85, 5.86, 44.81], [4.9, 6.87, 44.81], [3.38, 6.37, 43.67], [4.39, 3.32, 43.67], [2.87, 7.89, 42.54], [3.88, 4.84, 42.54], [2.36, 4.34, 41.41], [5.41, 5.35, 41.41], [5.91, 3.83, 40.28], [4.9, 6.87, 40.28], [3.38, 6.37, 39.15], [4.39, 3.32, 39.15], [6.93, 5.86, 38.02], [3.88, 4.84, 38.02], [2.36, 4.34, 36.89], [5.41, 5.35, 36.89], [1.85, 5.86, 35.76], [4.9, 6.87, 35.76], [3.35, 6.37, 34.63], [4.38, 3.32, 34.65], [6.94, 5.88, 33.54], [3.85, 4.83, 33.54], [2.35, 4.31, 32.35], [5.37, 5.37, 32.49], [5.89, 3.9, 31.38], [2.92, 2.76, 31.24], [3.41, 6.74, 30.13], [4.42, 3.47, 30.19], [3.55, 5.01, 29.61]], "largest_force_eV_per_A": 0.06}, "notes_on_the_results": {"warnings": ["The slab of In₂O₃ carries a field, by which its levels are put 0.31 eV lower at the interface than in its middle. The values are less sure for that.", "Alone, the slab of In₂O₃ has states deep in its gap, as a face that isn't fully reconstructed does. Its bare levels, the dipole and the work may therefore be far from a real surface's, and so may the line-up where the crystals hardly bond.", "Alone, the slab of BP has states deep in its gap, as a face that isn't fully reconstructed does. Its bare levels, the dipole and the work may therefore be far from a real surface's, and so may the line-up where the crystals hardly bond.", "In r²SCAN's narrower gaps the two crystals' bands overlap, so charge that passes between them may make the offsets too small.", "The joined cell has rearranged, moving an atom of O in In₂O₃ by 1.6 Å, and another search could end elsewhere.", "The crystals have begun to react or mix, and the values include that. These atoms have lost at least half of their shortest bonds to their own crystal, and are bonded to the other: 1 O of In₂O₃ (from In to B).", "Alone, the slab of In₂O₃ has rearranged, moving an atom of O by 2.9 Å. Its bare levels are that slab's, and the work is measured against it.", "The method joins the film to the table's slab again only where under 0.5 J/m² of work is left, so this joined cell is the search's own, and may not be the lowest. A lower one would have a higher work, and could have another line-up and dipole.", "The comparison with measurements had each search's own bare slabs and joined cell, so it doesn't test a work that is found this way.", "Another pair of endings ties with the first, in this ranking or in the potential's alone, so its values could have come first."], "why_null": "Values of bare_ionisation_energy_eV, bare_electron_affinity_eV, work_of_separation_J_per_m2, interface_dipole_eV and other_endings that aren't known to be sound are left out."}, "run_times": ["structure search with the learned potential PET-MAD and D3 (360 atoms): 2,766 s on 16 vCPUs (AMD EPYC).", "r²SCAN+rVV10 potentials and edges of a bulk crystal in our DFT code, 2 runs (2 to 40 atoms): 6 to 42 s each on 16 vCPUs (Intel Xeon).", "HSE06 band edges of a bulk crystal in our DFT code (40 atoms): 15 s on 60 vCPUs (AMD EPYC).", "HSE06 band edges of a bulk crystal in our DFT code (2 atoms): 7 s on 16 vCPUs (Intel Xeon).", "r²SCAN+rVV10 relaxation of a slab in our DFT code, 7 runs (160 to 360 atoms): 142 to 3,676 s each on 16 vCPUs (AMD EPYC, Intel Xeon).", "r²SCAN+rVV10 single point of a slab in our DFT code, 7 runs (160 to 360 atoms): 46 to 657 s each on 16 vCPUs (AMD EPYC, Intel Xeon).", "r²SCAN+rVV10 single point of the table's slab in our DFT code (160 atoms): 185 s on 16 vCPUs (Intel Xeon).", "HSE06 band edges of In₂O₃, at listed points and over the zone, in our DFT code (40 atoms): 23 s on 16 vCPUs (Intel Xeon).", "HSE06 band edges of BP, at listed points and over the zone, in our DFT code (2 atoms): 7 s on 16 vCPUs (AMD EPYC)."]}